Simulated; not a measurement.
{"series": "Adsorption of ZrCl4 on NHx-ended nitrides", "what_changes": "the nitride", "about": "These values are gathered from the members' own records, and the series may have further members that aren't given here. A pair of members is compared in the methods that have both. The methods disagree on it if two put it in opposite orders, each by more than any stated margin, and it's otherwise too close to tell if one is within that margin. Signs are counted likewise. A percentage is null where the mean size is within the margin. Agreement between methods doesn't show that they're right.", "quantities": [{"quantity": "adsorption energy, in eV", "methods_and_checks": ["Plane-wave PAW DFT, with one adsorbate in a periodic slab's cell. A learned potential proposed the poses, r²SCAN+rVV10 relaxed the best, and the other functionals took its lowest structure, which they relaxed again on metals and left as it was elsewhere, so another form may be lower in them. Each value is for the lowest structure found in which the adsorbate stays whole, counted from the clean slab and the free adsorbate, and is negative for binding. A member that reacted in every start, or in effect in its lowest structure, is missing. Reactions weren't searched for and no barrier was calculated, so a member with no remark on a lower product may be only metastable too. Members can also differ in their cell, as each one's coverage shows, and unlike surfaces in their slab's thickness and in how fully they're ended."], "members": [{"member": "AlN(0001), with NH₂ on three in four of the top Al atoms and NH₃ on the rest", "note": "1.0 per nm²; Zr bonded to the surface's N at 2.27 Å, hydrogen-bonded; its class is unchecked against measurements", "r²SCAN+rVV10": -1.73, "rev-vdW-DF2": -1.38, "RPBE-D3": -1.52, "HSE06-D3": -2.01, "ωB97M-V": -1.93}, {"member": "β-Si₃N₄(0001) with 6.0 NH₂ and 6.0 NH per nm²", "note": "0.7 per nm²; Zr bonded to the surface's N at 2.00 Å, hydrogen-bonded, with 1 N–H bond of the slab opened; its class is unchecked against measurements", "r²SCAN+rVV10": -1.54, "rev-vdW-DF2": -1.35, "RPBE-D3": -1.41, "HSE06-D3": -1.81, "ωB97M-V": -1.58}, {"member": "TiN(111), with a full layer of NH in the places of the next N", "note": "1.1 per nm²; Zr bonded to the surface's N at 2.31 Å, hydrogen-bonded; its class is unchecked against measurements", "r²SCAN+rVV10": -1.66, "rev-vdW-DF2": -1.42, "vdW-DF2": -0.67}, {"member": "GaN(0001), with NH₂ on three in four of the top Ga atoms and NH₃ on the rest", "note": "1.0 per nm²; Zr bonded to the surface's N at 2.32 Å, hydrogen-bonded; its class is unchecked against measurements", "r²SCAN+rVV10": -1.69, "rev-vdW-DF2": -1.33, "RPBE-D3": -1.39, "HSE06-D3": -1.97, "ωB97M-V": -1.83}, {"member": "θ-TaN(0001), with a full layer of NH in the places of the next N", "note": "1.1 per nm²; Zr bonded to the surface's N at 2.30 Å, hydrogen-bonded; its class is unchecked against measurements", "r²SCAN+rVV10": -1.55, "rev-vdW-DF2": -1.23, "vdW-DF2": -0.54}], "agreement": {"margin": 0.05, "all methods": {"on_each_member's_sign": {"agree": 5, "disagree": 0}, "on_each_pair's_order": {"agree": 4, "disagree": 0, "too_close_to_tell": 6}}, "rev-vdW-DF2 against r²SCAN+rVV10": {"on_each_member's_sign": {"agree": 5, "disagree": 0}, "on_each_pair's_order": {"agree": 4, "disagree": 0, "too_close_to_tell": 6}, "mean_difference": 0.292, "mean_absolute_difference_as_percent_of_the_mean_size": 17.9, "mean_absolute_difference_in_changes_between_members_as_percent_of_their_mean_size": 86.5}, "RPBE-D3 against r²SCAN+rVV10": {"on_each_member's_sign": {"agree": 3, "disagree": 0}, "on_each_pair's_order": {"agree": 1, "disagree": 0, "too_close_to_tell": 2}, "mean_difference": 0.213, "mean_absolute_difference_as_percent_of_the_mean_size": 12.9, "mean_absolute_difference_in_changes_between_members_as_percent_of_their_mean_size": 89.5}, "HSE06-D3 against r²SCAN+rVV10": {"on_each_member's_sign": {"agree": 3, "disagree": 0}, "on_each_pair's_order": {"agree": 2, "disagree": 0, "too_close_to_tell": 1}, "mean_difference": -0.277, "mean_absolute_difference_as_percent_of_the_mean_size": 16.7, "mean_absolute_difference_in_changes_between_members_as_percent_of_their_mean_size": 5.3}, "ωB97M-V against r²SCAN+rVV10": {"on_each_member's_sign": {"agree": 3, "disagree": 0}, "on_each_pair's_order": {"agree": 2, "disagree": 0, "too_close_to_tell": 1}, "mean_difference": -0.127, "mean_absolute_difference_as_percent_of_the_mean_size": 7.7, "mean_absolute_difference_in_changes_between_members_as_percent_of_their_mean_size": 84.2}, "vdW-DF2 against r²SCAN+rVV10": {"on_each_member's_sign": {"agree": 2, "disagree": 0}, "on_each_pair's_order": {"agree": 1, "disagree": 0}, "mean_difference": 1.0, "mean_absolute_difference_as_percent_of_the_mean_size": 62.3, "mean_absolute_difference_in_changes_between_members_as_percent_of_their_mean_size": 18.2}}}]}